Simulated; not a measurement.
{"formula": "RbTc3Br10", "space_group": "C2/m", "property": "magnetic ground state among collinear orders", "method": {"name": "r²SCAN+rVV10", "program": "dft", "known_error": "On insulators without a U in our tests, it told rightly whether a magnet has a net moment or is an antiferromagnet in 124 of 135, missed measured ordered moments by 0.4 μB on average, and gave an order to 9 of 22 that really have none. Its competing phases and elements may have used any of our builds. Put on one zero, their energies agreed within 0.13 meV per atom in nine of ten, but about one magnetic run in fifty ended in another state."}, "notes": ["The moments are spins alone, and a site's is that within a sphere whose radius is about 0.4 of its atom's shortest bond. That holds only a third to three quarters of a 4d or 5d ion's spin.", "A label such as Tc1 counts that element's sites, in the structure's order.", "Without a U, the gap in r²SCAN+rVV10 of a compound with moments on an open d shell can be several times too narrow."], "caution": "Some of these results are doubtful; see the notes after them.", "structure": {"cell": {"a": 14.544, "b": 10.947, "c": 10.134, "beta": 92.4}, "sites": [["Rb", "4g", 0, 0.2147, 0], ["Tc", "4i", 0.2354, 0, 0.8214], ["Tc", "8j", 0.2015, 0.3908, 0.3703], ["Br", "4i", 0.0708, 0, 0.7472], ["Br", "4i", 0.1579, 0, 0.0587], ["Br", "4i", 0.3576, 0, 0.4311], ["Br", "4i", 0.3742, 0, 0.9731], ["Br", "8j", 0.0442, 0.3459, 0.2952], ["Br", "8j", 0.1569, 0.161, 0.4953], ["Br", "8j", 0.2368, 0.2306, 0.8201]], "relaxed_in": "r²SCAN+rVV10", "starting_structure": "a guess, made by putting other elements into another crystal's structure, and relaxing or resizing it with learned potentials"}, "values": {"magnetic_order": "antiferromagnetic", "kind_of_order_is_decided_in_this_method": true, "net_moment_μB_per_formula_unit": 0.0, "site_moments_μB": {"Tc1": [0.9, -0.9], "Tc2": [0.44, -0.44], "Br1": [0.05, -0.05], "Br4": [0.04, -0.04]}, "list_of_orders": [{"order": "the ground state's order (spins opposed in all of the Tc1–Tc2 pairs at 2.49 Å, all of the Tc2–Tc2 pairs at 4.25 Å, all at 6.52 Å and all of the Tc1–Tc1 pairs at 6.57 Å)", "energy_meV_per_magnetic_atom": -101}, {"order": "spins opposed in all of the Tc1–Tc2 pairs at 2.49 Å, none of the Tc2–Tc2 pairs at 4.25 Å, all at 6.52 Å and all of the Tc1–Tc1 pairs at 6.57 Å", "energy_meV_per_magnetic_atom": -101}, {"order": "spins opposed in all of the Tc1–Tc2 pairs at 2.49 Å, none of the Tc2–Tc2 pairs at 4.25 Å, none at 6.52 Å and none of the Tc1–Tc1 pairs at 6.57 Å", "energy_meV_per_magnetic_atom": -101}, {"order": "no moments", "energy_meV_per_magnetic_atom": 0}]}, "ground_state": {"method": "r²SCAN+rVV10", "program": "dft", "energy_above_hull_meV_per_atom": 45}, "notes_on_the_results": {"notes": ["By their coarse meshes of k-points, the list's energies can be several meV off.", "Spins are opposed in all of the Tc1–Tc1 pairs at 6.57 Å and in all at 7.88 Å. The spins form alternating (110) layers, 4.1 to 4.6 Å apart.", "This is the lowest state found from 37 collinear starts. The list's distances and energies, per magnetic atom, are from rougher runs with fewer k-points, on one structure close to the final one. With the two compared states relaxed and with the full k-points, this state lies 46 meV per magnetic atom below the state without moments. The list leaves out further states, from −100 up. The atoms that count as magnetic here are 1/3 of the Tc."]}}